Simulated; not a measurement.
{"formula": "Bi6ZnO8(SO4)2", "space_group": "C2", "property": "effective masses", "method": {"name": "r²SCAN without spin–orbit coupling or phonons, as the bare bands' conductivity masses, averaged over each edge's carriers at 300 K", "program": "The DFT code and BoltzTraP2 26.3.1"}, "notes": ["A carrier's mass is the harmonic mean over directions.", "The distance to the next band is the least at one k-point, among the states within 0.1 eV of the edge.", "Spin–orbit coupling on its heavy atoms can change the masses markedly.", "Coordinates of k are in the reciprocal axes of the conventional cell.", "The remaining notes are on the crystal's structure and ground state.", "With spin–orbit coupling a gap in r²SCAN is usually too narrow, so it needn't be nearer the real one than the gap without."], "caution": "Some of these results are doubtful; see the notes after them.", "values": {"electron_mass_mₑ": 0.66, "electron_masses_by_direction_mₑ": {"normal to the ab plane": 0.45, "along b": 0.47, "along a": 6.3}, "electron_density_of_states_mass_mₑ": 0.96, "effective_density_of_conduction_states_at_300_K_per_cm3": 2.4e+19, "conduction_bottom_at": "Γ", "distance_to_the_next_conduction_band_eV": 0.39, "hole_mass_mₑ": 3.6, "hole_masses_by_direction_mₑ": {"at 15° from c": 2.0, "at 15° from the normal to the bc plane": 4.0, "along b": 12}, "hole_density_of_states_mass_mₑ": 5.5, "effective_density_of_valence_states_at_300_K_per_cm3": 3.3e+20, "valence_top_at": "near k = (1, 0.2, −0.5)", "distance_to_the_next_valence_band_eV": 0.19}, "structure": {"cell": {"a": 15.268, "b": 5.613, "c": 11.163, "beta": 130.96}, "sites": [["Bi", "4c", 0.0208, 0, 0.6933], ["Bi", "4c", 0.1546, 0.5049, 0.6464], ["Bi", "4c", 0.16, 0.5799, 0.9946], ["Zn", "2a", 0, 0.0087, 0], ["S", "4c", 0.1507, 0.4595, 0.2906], ["O", "2b", 0, 0.2734, 0.5], ["O", "2b", 0, 0.7549, 0.5], ["O", "4c", 0.0696, 0.4878, 0.3207], ["O", "4c", 0.0909, 0.9307, 0.9482], ["O", "4c", 0.1167, 0.2433, 0.1903], ["O", "4c", 0.1381, 0.6706, 0.199], ["O", "4c", 0.163, 0.7319, 0.8139], ["O", "4c", 0.1727, 0.2353, 0.8168], ["O", "4c", 0.2288, 0.9341, 0.5624]], "relaxed_in": "r²SCAN", "starting_structure": "a guess, made by putting other elements into another crystal's structure, and relaxing or resizing it with learned potentials"}, "ground_state": {"method": "r²SCAN", "program": "dft", "energy_above_hull_meV_per_atom": 0, "magnetic_order": "none"}, "notes_on_the_results": {"notes": ["With spin–orbit coupling the conduction bottom is at a point near k = (0.75, 0, −0.33), so the electrons' masses may differ from these.", "The remaining notes are on the crystal's structure and ground state.", "Without spin–orbit coupling, a wide gap in r²SCAN of an oxide of Bi is typically within about 10% of the measured edge of absorption."], "on_the_method": {"known_error": "We have no test on bands as narrow as its holes', whose masses depend strongly on the functional, and whose real carriers often hop as small polarons."}}, "run_times": {"this_property": ["r²SCAN single point with band energies, 6 runs (25 atoms, 24 k-points): from 21 s (bands at 50 k-points) to 66 s (bands at 320 k-points) on 16 vCPUs (AMD EPYC), summing to 4.5 min.", "r²SCAN single point with band energies (25 atoms, 24 k-points, bands at 1 k-point): 24 s on 4 vCPUs (AMD EPYC).", "BoltzTraP2, band interpolation and Boltzmann transport (25 atoms, 6 bands, 606 irreducible k-points): 21 s on 4 vCPUs (AMD EPYC).", "Together these used 76 vCPU-minutes."]}}